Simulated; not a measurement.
{"formula": "La2Pt9Ga16", "space_group": "Immm", "property": "Bader charges", "method": {"name": "r²SCAN, with Bader's analysis of the density", "program": "our DFT code", "known_error": "In our tests on over 100 crystals, our DFT code's and VASP's mean charges of an element differed by 0.01 e in the median, and by about 0.3 e at most, in perchlorates, where our DFT code's match a calculation with all the electrons."}, "notes": ["Sites are numbered by element in the order of the structure's list, and are given only where an element's atoms differ by 0.05 e or more.", "A Bader charge is not an oxidation state: in a salt it's usually smaller, and in an alloy it also counts how the atoms share the space.", "Our own script averages the atoms' charges, and gives any maximum of the density on a bond between two like atoms of a non-metal or metalloid to those atoms.", "Electrons between the atoms, as in an electride, count as an atom's unless the density has a maximum there.", "The values leave out spin–orbit coupling."], "structure": {"cell": {"a": 4.116, "b": 12.464, "c": 18.193}, "sites": [["La", "4i", 0, 0, 0.2237], ["Pt", "2a", 0, 0, 0], ["Pt", "4h", 0, 0.2294, 0.5], ["Pt", "4j", 0.5, 0, 0.3679], ["Pt", "8l", 0, 0.3123, 0.3434], ["Ga", "4g", 0, 0.3954, 0], ["Ga", "4j", 0.5, 0, 0.0863], ["Ga", "8l", 0, 0.1165, 0.3874], ["Ga", "8l", 0, 0.1723, 0.0748], ["Ga", "8l", 0, 0.3097, 0.2055]], "relaxed_in": "r²SCAN", "starting_structure": "a guess, made by putting other elements into another crystal's structure, and relaxing or resizing it with learned potentials"}, "values": {"mean_charges_e": {"La": 1.63, "Pt": -1.35, "Ga": 0.56}, "charges_of_unlike_sites_e": {"Pt1": -1.38, "Pt2": -1.11, "Pt3": -1.49, "Pt4": -1.4, "Ga1": 0.58, "Ga2": 0.48, "Ga3": 0.6, "Ga4": 0.62, "Ga5": 0.48}, "mean_basin_volumes_Å3": {"La": 21.5, "Pt": 22.8, "Ga": 13.7}}, "ground_state": {"method": "r²SCAN", "program": "our DFT code", "energy_above_hull_meV_per_atom": 10, "magnetic_order": "none"}, "run_times": {"this_property": ["Our DFT code, r²SCAN single point with Bader charges (27 atoms, 192 k-points): 23 s on 16 vCPUs (AMD EPYC)."]}}